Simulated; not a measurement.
{"property": "nucleation of a metal on a surface: a small cluster, flat against heaped", "metal": "Ru", "atoms": 6, "substrate": "bare TiN(111), ending in Ti", "series": ["Ru clusters on bare TiN(111), ending in Ti, by the number of atoms", "Clusters of 6 atoms on bare TiN(111), ending in Ti, by the metal", "Clusters of 6 Ru atoms, by the substrate"], "slab": "The slab was cut from the bulk crystal, with 7 atomic layers, of which 4 are Ti. The lowest 3 are held at the bulk's places. A held layer of O covers its back. Its cell has 96 atoms. This slab's lowest state is magnetic in r²SCAN+rVV10, and more weakly so in RPBE, which wasn't checked against a measurement.", "method": "Plane-wave PAW DFT, with a dipole correction, a 3×3 k-mesh and 0.15 eV of Gaussian smearing, from which the energies are extrapolated to none. PBEsol (cutoff 510 eV) chose the structures. r²SCAN+rVV10 (570 eV) and RPBE (510 eV) relaxed those again wherever they give a value, with no wider search. All are on r²SCAN+rVV10's lattice. In the DFT code each final energy had a search for lower electronic states with collinear spins, which doesn't try every magnetic order. There is no spin–orbit, zero-point or thermal term, and no vibrations were calculated. The free atom is in each method's lowest state, which needn't be the real atom's.", "search": "The learned potentials PET-MAD-S v1.6.0 and PET-OMat-S v1.0.0 (with D3) and a third one relaxed 550 random, grown and altered starts, and any that split or came within 4.3 Å of its periodic image was dropped. PBEsol at 450 eV on a 2×2 k-mesh shifted off Γ began to relax 23 of their low structures, and went on with 12, of which 2 had the full settings. A potential also chose some of the relaxations' steps, but every structure here ends on DFT's own forces (at most 0.06 eV/Å, or 0.08 in the other relaxed methods).", "definitions": "A cluster is heaped if an atom sits on top of others, or stands over 1.2 Å above one and clearly further from the slab, so an upright one counts. Any other is called flat, and can be tilted, puckered or even three-dimensional. Either may be a saddle. One under which a bond of the slab has parted counts apart, as reacted. Reactions, alloying and defects weren't searched for. But for their difference, the energies are of the lower of flat and heaped, and a positive binding is a gain.", "known_errors": "This method missed our own marks against measurements. In r²SCAN+rVV10, dimers' binding on metals had a median error of 47% (0.09 eV; always guessing the measured median gives 34%), too strong in 6 of 14, with the right sign in 10 of 11 changes over 0.1 eV. Lone atoms' binding, nearly all on metals, had a median error of 26% (0.53 eV; always guessing the measured median gives 15%), too strong in 21 of 26, with the right sign in 48 of 62 changes over 0.1 eV. Whether the flat cluster of six is the lower gave the observed wetting in 50 of 59 pairs, and wrongly said 'wets' in 9 and 'does not wet' in 0, while guessing that metals alone are wetted gets 50. No nitride, silica or passivated face was among these. A search of twice the effort from another seed, on 25 random pairs of this sort, ended over 0.1 eV lower for 8 of 129 structures and as much higher for 1 (by at most 1.2 eV, or 11% of that one's binding against free atoms). It found 6 forms that the first hadn't, and missed 3. With a denser mesh (and a metal one layer thicker) or a wider sheet, the binding per atom of 12 clusters of four against free atoms moved by at most 0.09 eV (2%). Heaped less flat moved by at most 0.11 eV (10% of its mean size), but for one case whose new search missed the lowest heap, by 2.0 eV.", "doubts": ["Some of these results are doubtful; see the notes after them."], "energies_eV": {"binding per atom, against lone adatoms": {"PBEsol": 0.01, "r²SCAN+rVV10": 0.08, "RPBE": -0.09}, "binding of the last atom, against a lone adatom": {"PBEsol": 0.23, "r²SCAN+rVV10": 0.36, "RPBE": 0.07}, "energy per atom over the bulk metal": {"PBEsol": 0.37, "r²SCAN+rVV10": 0.25, "RPBE": 0.08}, "binding per atom, against free atoms": {"PBEsol": 7.4, "r²SCAN+rVV10": 6.42, "RPBE": 5.9}, "binding against two clusters, of 4 and 2 atoms": {"PBEsol": 0.16, "r²SCAN+rVV10": 0.24, "RPBE": -0.27}, "binding against two clusters, of 3 and 3 atoms": {"PBEsol": 0.02, "r²SCAN+rVV10": 0.17, "RPBE": -0.4}}, "agreement_on_the_sign": {"binding per atom, against lone adatoms": "the methods disagree"}, "changes_of_form": ["Of the heaped structures that PBEsol followed, 8 became flat and 1 came too near its periodic image. So the one that is given may be barely stable, or a saddle."], "structures_in_PBEsol": {"surface_cell_ang": [[10.35, 0.0], [-5.17, 8.96]], "flat": {"shape": "planar", "raised_atoms": 0, "distances_between_neighbours_ang": [2.61, 2.61, 2.61, 2.73, 2.73, 2.73, 2.73, 2.73, 2.73], "each_atom's_nearest_in_the_slab_ang": ["Ti 2.39, Ti 2.39, Ti 2.68", "Ti 2.48, Ti 2.55, Ti 2.56", "Ti 2.48, Ti 2.55, Ti 2.56", "Ti 2.48, Ti 2.55, Ti 2.56", "Ti 2.39, Ti 2.39, Ti 2.68", "Ti 2.39, Ti 2.39, Ti 2.69"], "heights_over_the_clean_slab's_highest_atom_but_H_ang": [1.88, 1.88, 1.88, 1.88, 1.88, 1.88], "largest_move_of_a_slab_atom_but_H_ang": 0.1, "bader_charge_e": -4.52, "atoms'_Hirshfeld_moments_muB": [0.0, 0.0, 0.0, 0.0, 0.0, 0.0], "moment_of_the_cell_muB": 0.0, "work_function_eV": 4.44, "binding_within_the_cluster_lifted_off_and_frozen_eV": 17.97, "binding_of_that_frozen_cluster_to_the_slab_eV": 26.43, "distance_to_its_periodic_image_ang": 5.7, "atoms_from_its_middle_ang": ["Ru -3.15 0.00 0.00", "Ru -0.75 1.31 0.00", "Ru -0.75 -1.30 0.00", "Ru 1.51 0.00 0.00", "Ru 1.58 -2.73 0.00", "Ru 1.57 2.73 0.00"], "nearest_slab_atoms_ang": ["Ti 0.04 2.92 -1.82", "Ti 0.04 -2.92 -1.82", "Ti -2.54 -1.43 -1.82", "Ti 2.51 -1.49 -1.82", "Ti 2.51 1.49 -1.82", "Ti -2.54 1.43 -1.82", "Ti 0.00 0.00 -1.97", "Ti -5.10 0.00 -1.84", "Ti 2.55 -4.42 -1.84", "Ti 2.55 4.42 -1.84", "N 0.88 1.51 -3.05", "N 0.88 -1.51 -3.05", "N -1.74 0.00 -3.05"]}, "heaped": {"shape": "three-dimensional", "raised_atoms": 2, "distances_between_neighbours_ang": [2.25, 2.37, 2.38, 2.38, 2.39, 2.44, 2.45, 2.6, 2.63, 3.29], "each_atom's_nearest_in_the_slab_ang": ["Ti 2.45, Ti 2.49", "Ti 4.17", "Ti 4.16", "Ti 2.41, Ti 2.71", "Ti 2.43, Ti 2.62", "Ti 2.48, Ti 2.51"], "heights_over_the_clean_slab's_highest_atom_but_H_ang": [1.97, 4.02, 4.02, 2.0, 2.01, 2.0], "largest_move_of_a_slab_atom_but_H_ang": 0.12, "bader_charge_e": -2.73, "atoms'_Hirshfeld_moments_muB": [0.1, 0.7, 0.6, 0.1, 0.1, 0.0], "moment_of_the_cell_muB": 2.5, "work_function_eV": 4.22, "binding_within_the_cluster_lifted_off_and_frozen_eV": 24.67, "binding_of_that_frozen_cluster_to_the_slab_eV": 14.63, "distance_to_its_periodic_image_ang": 6.8, "atoms_from_its_middle_ang": ["Ru 1.26 1.23 -0.70", "Ru 1.10 -0.11 1.35", "Ru -1.14 0.05 1.35", "Ru -1.25 -1.21 -0.67", "Ru 1.13 -1.37 -0.66", "Ru -1.11 1.42 -0.67"], "nearest_slab_atoms_ang": ["Ti -2.56 -1.09 -2.69", "Ti 2.50 -1.07 -2.65", "Ti 2.51 1.88 -2.70", "Ti -2.53 1.86 -2.65", "Ti -0.01 0.34 -2.64", "Ti -0.04 -2.57 -2.67", "Ti -0.02 3.29 -2.60", "N 0.84 -1.13 -3.85", "N 0.83 1.89 -3.82", "N -1.75 0.39 -3.83"]}}, "lone_adatom": {"binding_against_the_free_atom_eV": {"PBEsol": 7.38, "r²SCAN+rVV10": 6.33, "RPBE": 5.99}, "in_PBEsol": {"each_atom's_nearest_in_the_slab_ang": ["Ti 2.38, Ti 2.38, Ti 2.39"], "heights_over_the_clean_slab's_highest_atom_but_H_ang": [1.77], "largest_move_of_a_slab_atom_but_H_ang": 0.1, "bader_charge_e": -1.08, "atoms'_Hirshfeld_moments_muB": [-0.1], "moment_of_the_cell_muB": 2.9, "work_function_eV": 4.47}}, "free_atom's_unpaired_electrons": {"PBEsol": 4.0, "r²SCAN+rVV10": 4.0, "RPBE": 4.0}, "bulk_metal_cohesive_energy_eV": {"PBEsol": 7.77, "r²SCAN+rVV10": 6.67, "RPBE": 5.98}, "clean_slab_in_PBEsol": {"work_function_eV": 4.6}, "other_runs": "Those of the lone adatom, the clean slab and the other references are in this pair's record of two atoms, and each smaller cluster's in its own.", "notes_on_the_results": {"doubts": ["Under the lone adatom, the slab's own moment changed by -4 μB in PBEsol.", "Under the flat cluster of 5, the slab's own moment changed by -7 μB in PBEsol.", "With 6 Ru, a heaped structure that was about 2.2 eV lower on the rough settings didn't keep that form as it was relaxed further. So the heaped one that is left lies high, and the energies that would rest on it are left out.", "With 4, 5 and 6 Ru a learned potential gave a lower structure that came too near its periodic image, such as an endless chain, so a larger cell may hold a lower and longer shape.", "The program questioned the state or energy of the lone adatom in PBEsol (unconfirmed_state), the lone adatom in r²SCAN+rVV10 (unconfirmed_state), the lone adatom in RPBE (unconfirmed_state) and the flat cluster of 5 in r²SCAN+rVV10 (unconfirmed_state).", "The clean slab is magnetic in PBEsol, r²SCAN+rVV10 and RPBE, which may be an artefact, and the energies there include whatever of that magnetism the metal quenches."]}, "run_times": ["relaxations with a learned potential, and not DFT, 5 runs (102 atoms): 1 to 23 s each on one shared H100.", "search for a cluster's structures on the learned potential PET-MAD-S v1.6.0 (102 atoms): 1,508 s on 8 vCPUs (AMD EPYC).", "search for a cluster's structures on the learned potential PET-OMat-S v1.0.0 (102 atoms): 719 s on 8 vCPUs (AMD EPYC).", "PBEsol points of a first look at a cluster, in the DFT code, 9 runs (102 atoms): 144 to 248 s each on 16 vCPUs (AMD EPYC).", "PBEsol points of a first look at a cluster (first steps chosen on PET-OMat-S v1.0.0, corrected to them), in the DFT code, 7 runs (102 atoms): 147 to 203 s each on 16 vCPUs (AMD EPYC).", "PBEsol points of a first look at a cluster (first steps chosen on PET-MAD-S v1.6.0, corrected to them), in the DFT code, 7 runs (102 atoms): 167 to 215 s each on 16 vCPUs (AMD EPYC).", "PBEsol points that relax a cluster (first steps chosen on PET-OMat-S v1.0.0, corrected to them), in the DFT code, 4 runs (102 atoms): 370 to 1,927 s each on 16 vCPUs (AMD EPYC, Intel Xeon).", "PBEsol points that relax a cluster (first steps chosen on PET-MAD-S v1.6.0, corrected to them), in the DFT code, 3 runs (102 atoms): 322 to 1,520 s each on 16 vCPUs (AMD EPYC, Intel Xeon).", "PBEsol points that relax a cluster, in the DFT code, 4 runs (102 atoms): 328 to 1,599 s each on 16 vCPUs (AMD EPYC, Intel Xeon).", "PBEsol points that relax a cluster, with the search for lower states (first steps chosen on PET-MAD-S v1.6.0, corrected to them), in the DFT code (102 atoms): 411 s on 32 vCPUs (AMD EPYC).", "PBEsol points that relax a cluster, with the search for lower states, in the DFT code (102 atoms): 426 s on 32 vCPUs (AMD EPYC).", "r²SCAN+rVV10 points that relax a cluster, with the search for lower states (first steps chosen on PET-MAD-S v1.6.0, corrected to them), in the DFT code (102 atoms): 1,990 s on 32 vCPUs (AMD EPYC).", "RPBE points that relax a cluster, with the search for lower states (first steps chosen on PET-MAD-S v1.6.0, corrected to them), in the DFT code (102 atoms): 648 s on 32 vCPUs (AMD EPYC).", "PBEsol single points of a cluster lifted off its slab, with the search for lower states, in the DFT code, 2 runs (6 atoms): 235 to 300 s each on 8 vCPUs (AMD EPYC, Intel Xeon).", "r²SCAN+rVV10 points that relax a cluster, with the search for lower states, in the DFT code (102 atoms): 2,303 s on 32 vCPUs (Intel Xeon).", "RPBE points that relax a cluster, with the search for lower states, in the DFT code (102 atoms): 462 s on 32 vCPUs (Intel Xeon)."]}